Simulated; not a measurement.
{"property": "how strain changes a point defect's energies", "host": "β-Ga2O3", "formula": "Ga2O3", "defect": "Ca on a site of Ga paired with an interstitial Ga", "symbol": "Ca_Ga–Ga_i", "method": "Plane-wave PAW DFT, in a supercell of 170 sites with one k-point away from Γ, Gaussian smearing of 0.01 eV and no symmetry, at 0 K and without vibrations, dispersion or spin–orbit coupling. Each charge starts from its own lowest site, structure and spin, which a search of many sites, rebonded shapes and random moves had found in r²SCAN and HSE06, without strain and with an older build. HSE06 relaxed the atoms to 0.005 eV/Å without strain, and to 0.01 at each strain of the series. DD-r²SCAN and r²SCAN each moved the atoms again, without strain. Each method has its own lattice and elastic constants, and its cutoff's middle is 510 eV in HSE06, 570 eV in DD-r²SCAN and 570 eV in r²SCAN. DD-r²SCAN is a dielectric-dependent global hybrid on r²SCAN, whose 26.5% of exact exchange is the inverse of r²SCAN's optical permittivity. G₀W₀ gives only the slope of the host's gap, on r²SCAN's orbitals and lattice and among 4×2×2 k-points, and warned that its gap or screening isn't converged. Each relaxed cell was searched for lower electronic states. A strained one starts from the unstrained structure and magnetic order, so another form may come lower under strain. Dipoles come from the stress less the perfect supercell's, averaged over the defect's own symmetry. Charged formation energies have Kumagai and Oba's correction, with r²SCAN's static permittivity and its slope in the strain. Their dipoles take the band edge's own slope, in place of the program's estimated offset.", "known_error": "Against measurements, and as a share of their mean size, HSE06 missed the volumes of 12 dopants in Si, Ge, GaAs and diamond by 20% on average, the pressure shifts of 16 levels in Si, Ge, GaAs and InP by 19%, and the traceless dipoles of 6 defects in Si and diamond by 26%, with every clear sign right. Most of those levels' shifts are largely the band's own. No other host was checked, and so no oxide or nitride.", "definitions": "Strain and stress are positive in tension. The conventional cell's a lies along x and its b in the plane of x and y, and tensors are listed as xx, yy, zz, yz, xz and xy. The elastic dipole is minus the formation energy's slope in the strain, with the atoms' chemical potentials fixed. The relaxation volume is that energy's slope in the pressure, where 1 Å³ is 6.24 meV/GPa. It's the crystal's change of volume at a fixed number of sites. An atom's listed neighbours are only its nearest, and may leave out bonds that are over about a tenth longer. A charged defect's values depend on where its electrons go, and have the Fermi level tied to the valence band's top unless they name the conduction band. Where a strain splits either edge, dipoles and slopes take its mean, while the series takes the highest valence state and the lowest conduction one. Under biaxial strain the crystal is a film on the named plane with a free face, and under uniaxial stress a bar along the named direction with free sides, both by linear elasticity. The values hold only for the printed form and its copies under the host's symmetry. Any form on an unlike site or along an unlike bond wasn't strained, though it can lie close in energy and have slopes of the other sign.", "notes": [], "host_crystal": {"space_group": "C2/m", "a_b_c_Å": {"HSE06": [12.279, 3.042, 5.808], "DD-r²SCAN": [12.163, 3.017, 5.77], "r²SCAN": [12.256, 3.04, 5.809]}, "β_in_HSE06_degrees": 103.8, "volume_per_atom_Å3": {"HSE06": 10.53, "DD-r²SCAN": 10.28, "r²SCAN": 10.51}, "bulk_modulus_GPa": {"HSE06": 181, "DD-r²SCAN": 197, "r²SCAN": 181}, "elastic_constants_in_HSE06_GPa": {"C11": 246, "C12": 127, "C13": 135, "C15": -19, "C22": 357, "C23": 81, "C25": 14, "C33": 358, "C35": 8, "C44": 52, "C46": 18, "C55": 76, "C66": 99}, "band_gap_eV": {"HSE06": 4.19, "DD-r²SCAN": 5.74, "r²SCAN": 3.02}, "gap_under_pressure_meV_per_GPa": {"HSE06": 46.3, "DD-r²SCAN": 44.7, "r²SCAN": 45.0, "G₀W₀": 53.8}, "dipole_to_add_per_unit_charge_for_the_conduction_band_in_HSE06_eV": [8.4, 7.8, 9.0, 0.0, -0.6, 0.0]}, "states": [{"charge": 2, "net_spin_μB": 0, "structure_in_HSE06": {"point_group_within_0.1_Å": "m", "in_words": "One Ca has 3 O at 2.04 to 2.18 Å, 4 O at 2.40 to 2.60 Å and 1 Ga at 2.69 Å, and lies 0.69 Å from a site of Ga, which in the perfect crystal has 6 neighbours at a mean 2.00 Å. One Ga lies between the sites, with 3 O at 1.83 to 1.89 Å, 1 O at 2.07 Å and 1 Ga at 2.55 Å. One Ga lies between the sites, with 4 O at 1.76 to 1.88 Å. A site of Ga, which in the perfect crystal has 4 neighbours at a mean 1.84 Å, is empty, with 4 O at 1.75 to 1.91 Å from its middle. The host's other largest moves are O by 0.54 Å and O by 0.31 Å.", "nearest_atoms_Å": ["Ga 1.86 0.01 0.77", "Ca -2.62 -0.01 0.59", "Ga -0.43 0.01 -0.97", "O -0.03 0.01 0.86", "O 0.78 0.01 -2.26", "O 2.28 1.53 -0.14", "O 2.26 -1.51 -0.15", "O -1.62 1.46 -1.05", "O -1.61 -1.46 -1.04", "O -4.39 0.00 -0.42", "O 3.76 0.01 1.58", "O -2.19 -1.79 1.79", "O -2.20 1.77 1.76", "Ga 2.75 -0.01 3.16", "O -4.41 -0.01 2.45"]}, "Bader_charges_and_volumes_in_HSE06": "Ca +1.56 e and 10.3 Å³; Ga +1.99 e and 7.0 Å³; Ga +1.91 e and 8.2 Å³; the perfect host's Ga +2.01 e and 7.7 Å³; the perfect host's O -1.34 e and 12.4 Å³", "elastic_dipole_eV": {"HSE06": [19.5, 15.1, 31.1, 0.0, 4.2, 0.0], "DD-r²SCAN": [20.0, 15.9, 32.9, 0.0, 4.7, 0.0], "r²SCAN": [18.4, 14.6, 30.9, 0.0, 3.9, 0.0]}, "relaxation_volume_Å3": {"HSE06": 19.0, "DD-r²SCAN": 18.2, "r²SCAN": 18.4}, "relaxation_volume_with_the_Fermi_level_at_the_conduction_band_Å3": {"HSE06": 33.9, "DD-r²SCAN": 32.5, "r²SCAN": 32.9}, "slopes_of_the_formation_energy": {"meV_per_%_of_biaxial_strain": {"(0 0 1)": {"HSE06": -163, "DD-r²SCAN": -159, "r²SCAN": -142}}, "meV_per_%_of_strain_under_uniaxial_stress": {"[1 0 0]": {"HSE06": -65, "DD-r²SCAN": -64, "r²SCAN": -54}}}}, {"charge": 0, "net_spin_μB": 0, "structure_in_HSE06": {"point_group_within_0.1_Å": "1", "in_words": "One Ca has 6 O at 2.17 to 2.32 Å and 2 Ga at 3.10 to 3.14 Å, and lies 0.17 Å from a site of Ga, which in the perfect crystal has 6 neighbours at a mean 2.00 Å. One Ga lies between the sites, with 4 O at 1.93 to 2.05 Å, 1 Ga at 2.25 Å and 1 Ga at 2.67 Å. One Ga has 3 O at 1.84 to 1.94 Å and 1 Ga at 2.25 Å, and lies 0.86 Å from a site of Ga, which in the perfect crystal has 6 neighbours at a mean 2.00 Å. The host's other largest moves are O by 0.50 Å, O by 0.49 Å, O by 0.47 Å and Ga by 0.43 Å.", "nearest_atoms_Å": ["Ga 0.12 0.56 -0.32", "Ga 1.81 0.50 -1.80", "Ca -1.93 -1.06 2.12", "O 3.42 0.50 -0.91", "O -1.49 0.72 0.74", "O 1.36 -1.12 -2.76", "O 1.37 2.11 -2.78", "O 0.64 2.39 0.16", "O 0.53 -1.30 0.22", "O -1.04 0.49 -2.01", "O -1.61 -2.88 0.99", "O -4.09 -1.05 1.85", "O 0.08 -1.02 3.14", "O -2.11 -2.71 3.74", "O -2.11 0.65 3.67", "Ga -2.50 0.50 -0.84", "Ga -2.01 -4.15 2.29", "Ga -1.97 2.07 2.28"]}, "Bader_charges_and_volumes_in_HSE06": "Ca +1.59 e and 10.4 Å³; Ga +1.43 e and 9.6 Å³; Ga +1.33 e and 10.1 Å³", "elastic_dipole_eV": {"HSE06": [36.6, 37.0, 35.1, -0.2, 4.5, 2.8], "DD-r²SCAN": [38.4, 39.5, 36.6, -0.5, 4.4, 3.1], "r²SCAN": [36.1, 37.2, 34.7, -0.3, 4.4, 2.8]}, "relaxation_volume_Å3": {"HSE06": 32.2, "DD-r²SCAN": 31.2, "r²SCAN": 32.1}, "slopes_of_the_formation_energy": {"meV_per_%_of_biaxial_strain": {"(0 0 1)": {"HSE06": -528, "DD-r²SCAN": -556, "r²SCAN": -522}}, "meV_per_%_of_strain_under_uniaxial_stress": {"[1 0 0]": {"HSE06": -160, "DD-r²SCAN": -167, "r²SCAN": -155}}}}], "levels": [{"transition": "(+2/0)", "notes": ["In r²SCAN it lies outside the gap."], "above_the_valence_band_eV": {"DD-r²SCAN": 4.89, "r²SCAN": 3.1}, "growth_of_its_distance_from_the_valence_band_meV_per_GPa": {"HSE06": 41, "DD-r²SCAN": 41, "r²SCAN": 42}, "growth_of_its_distance_from_the_conduction_band_meV_per_GPa": {"HSE06": 5, "DD-r²SCAN": 4, "r²SCAN": 3}}], "agreement_of_the_methods": "Each of the defect's volumes and slopes has 3 methods. Of the 9 that aren't close to zero, they agree on every sign, and their range is a median 6% of the largest size. They agree on the order of the charges' volumes.", "series_in_HSE06": {"hydrostatic_pressure": {"volume_change_%": [-1.5, 0.0, 1.5], "pressure_GPa": [2.8, 0.0, -2.63], "band_gap_eV": [4.316, 4.19, 4.065], "charge_+2": {"change_in_formation_energy_meV": [322, 0, -326], "the_same_at_the_conduction_band_meV": [574, 0, -577], "mean_distance_from_Ca_to_its_3_nearest_O_Å": [2.124, 2.133, 2.143], "mean_distance_from_Ga_to_its_3_nearest_O_Å": [1.845, 1.846, 1.847], "mean_distance_from_Ga_to_its_4_nearest_O_Å": [1.843, 1.849, 1.854]}, "charge_0": {"change_in_formation_energy_meV": [550, 0, -542], "mean_distance_from_Ca_to_its_6_nearest_O_Å": [2.244, 2.256, 2.267], "mean_distance_from_Ga_to_its_4_nearest_O_Å": [1.973, 1.981, 1.989], "mean_distance_from_Ga_to_its_3_nearest_O_Å": [1.899, 1.904, 1.908]}, "(+2/0)_above_the_valence_band_eV": [4.085, 3.863]}, "biaxial_strain_on_(0 0 1)": {"strain_%": [-2.0, -1.0, 0.0, 1.0, 2.0], "stress_GPa": [-7.17, -3.62, 0.0, 3.62, 7.17], "volume_change_per_unit_strain": 1.39, "band_gap_eV": [4.386, 4.293, 4.19, 4.038, 3.861], "rise_of_the_valence_top_beyond_its_mean_slope_meV": [-2, -1, 0, 41, 98], "charge_+2": {"change_in_formation_energy_meV": [254, 144, 0, -104, -230], "the_same_at_the_conduction_band_meV": [646, 349, 0, -408, -889], "mean_distance_from_Ca_to_its_3_nearest_O_Å": [2.117, 2.124, 2.133, 2.143, 2.154], "mean_distance_from_Ga_to_its_3_nearest_O_Å": [1.851, 1.849, 1.846, 1.843, 1.841], "mean_distance_from_Ga_to_its_4_nearest_O_Å": [1.844, 1.846, 1.849, 1.851, 1.853]}, "charge_0": {"change_in_formation_energy_meV": [1045, 526, 0, -530, -1064], "mean_distance_from_Ca_to_its_6_nearest_O_Å": [2.234, 2.244, 2.256, 2.267, 2.279], "mean_distance_from_Ga_to_its_4_nearest_O_Å": [1.969, 1.975, 1.981, 1.988, 1.998], "mean_distance_from_Ga_to_its_3_nearest_O_Å": [1.899, 1.9, 1.904, 1.909, 1.914]}}, "uniaxial_stress_along_[1 0 0]": {"strain_%": [-1.0, 0.0, 1.0], "stress_GPa": [-1.6, 0.0, 1.59], "volume_change_per_unit_strain": 0.39, "band_gap_eV": [4.221, 4.19, 4.157], "charge_+2": {"change_in_formation_energy_meV": [58, 0, -64], "the_same_at_the_conduction_band_meV": [119, 0, -130], "mean_distance_from_Ca_to_its_3_nearest_O_Å": [2.131, 2.133, 2.135], "mean_distance_from_Ga_to_its_3_nearest_O_Å": [1.846, 1.846, 1.846], "mean_distance_from_Ga_to_its_4_nearest_O_Å": [1.848, 1.849, 1.849]}, "charge_0": {"change_in_formation_energy_meV": [159, 0, -161], "mean_distance_from_Ca_to_its_6_nearest_O_Å": [2.255, 2.256, 2.257], "mean_distance_from_Ga_to_its_4_nearest_O_Å": [1.982, 1.981, 1.98], "mean_distance_from_Ga_to_its_3_nearest_O_Å": [1.904, 1.904, 1.904]}}}, "run_times": ["HSE06 relaxation and search for lower states of the perfect supercell, in the DFT code (170 atoms): 29 s on one H200.", "HSE06 relaxation and search for lower states, in the DFT code, 2 runs (171 atoms): 30 to 31 s each on one H100.", "HSE06 relaxations and searches for lower states under strain of the perfect supercell, in the DFT code, 2 runs (170 atoms): 53 to 57 s each on one H200.", "HSE06 relaxations and searches for lower states under strain of the perfect supercell, in the DFT code (170 atoms): 91 s on one H100.", "HSE06 relaxations and searches for lower states under strain, in the DFT code, 2 runs (171 atoms): 207 to 210 s each on one H100.", "DD-r²SCAN relaxation and search for lower states of the perfect supercell, in the DFT code (170 atoms): 42 s on one H200.", "DD-r²SCAN relaxation and search for lower states, in the DFT code, 2 runs (171 atoms): 40 to 43 s each on one H100.", "r²SCAN relaxation and search for lower states of the perfect supercell, in the DFT code (170 atoms): 139 s on 8 vCPUs (AMD EPYC).", "r²SCAN relaxation and search for lower states, in the DFT code, 2 runs (171 atoms): 241 to 258 s each on 8 vCPUs (AMD EPYC 9755)."]}